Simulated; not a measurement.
{"material": "F-43m CdSe(110) on Pnma GeS(100)", "family": "junctions of semiconductors and insulators", "design": {"substrate": "GeS", "film": "CdSe F-43m", "fit": 1}, "method": "One abrupt interface between two stoichiometric slabs in vacuum, at 0 K, with the film strained to the substrate. Indices are on the axes of each space group's standard setting. Each crystal was relaxed beforehand in r²SCAN+rVV10 in VASP. The learned potential PET-MAD ranked its faces and endings, and with D3 chose the arrangement, and but for magnetic metals and some other magnets set the film's thinning and inner displacements and each slab's far face, which DFT holds as they are. r²SCAN+rVV10 in our DFT code (PAW, 480 eV, dipole correction) relaxed up to 6 Å on each side of the interface, and the same atoms of each slab alone, for up to three pairs of endings. The values are those of the pair with the highest work of separation less the cost of its two cuts, which is the potential's less what the bare slabs gain in DFT. Band edges are those of the unstrained bulk crystals in HSE06, plus any spin–orbit shift from r²SCAN in VASP, lined up by the atoms' potentials in each slab's middle, and followed to the interface along any field there.", "check_against_measurements": {"summary": "The valence offsets were compared with published measurements on 103 pairs, whatever face was measured, and the conduction offsets on 40, many of them derived from measured gaps. They were 0.91 and 0.93 eV off (root mean square). Half of the valence offsets were within 0.38 eV, but 19 missed by over 1 eV, and the worst by 3.9 eV. Sorted afterwards, those with a face that is said to be made neutral by a partly filled plane, or with a warning of a field, did no better than predicting no change, and those with a gap of over 6 eV were about 1.2 eV off. The work and the dipole are unchecked. About a fifth of the library was added after this comparison: most of its magnets, ordered alloys and semimetals, every crystal of over 24 atoms, and those with Pr, Nd or a noble gas.", "properties": {"valence offset": {"bar": "missed, with a mean error in a change of 0.92 eV, against a bar of 0.35 and 1.76 for predicting no change", "least_change_taken_as_resolved": "0.95 eV"}, "conduction offset": {"bar": "missed, with a mean error in a change of 0.70 eV, against a bar of 0.35 and 1.42 for predicting no change", "least_change_taken_as_resolved": "0.95 eV"}}}, "known_limit": "Our DFT code often warns that a k-mesh, which is shifted off Γ, lacks the crystal's symmetry. For 107 bulk crystals with that warning, the HSE06 gaps were within 0.1 eV of VASP's. Its effect on the slabs is untested.", "warnings": ["Nothing tests how far the two crystals would react in time, or whether this interface could be grown. Other faces, endings or oxygen contents can give very different values."], "substrate": {"formula": "GeS", "space_group": "Pnma", "lattice_lengths_A": [10.519, 3.602, 4.409], "face": "(100)", "cells_in_the_ending": 1, "outer_planes_before_relaxing": "GeS, GeS at 2.5 Å", "on_the_relaxed_bare_face": "each element's outermost atom lies at a depth of 0.0 Å for Ge and 0.3 Å for S", "hse06_gap_eV": 1.69, "r2scan_rvv10_gap_without_spin_orbit_coupling_eV": 1.3, "spin_orbit_coupling_included": true, "bare_ionisation_energy_eV": 5.16, "bare_electron_affinity_eV": 3.47}, "film": {"formula": "CdSe", "space_group": "F-43m", "lattice_lengths_A": [6.111, 6.111, 6.111], "face": "(110)", "cells_in_the_ending": 1, "outer_planes_before_relaxing": "CdSe, CdSe at 2.2 Å", "on_the_relaxed_bare_face": "each element's outermost atom lies at a depth of 0.0 Å for Se and 0.7 Å for Cd", "note": "The lattice lengths are the unstrained crystal's, and the bare levels the strained film's.", "hse06_gap_eV": 1.39, "r2scan_rvv10_gap_without_spin_orbit_coupling_eV": 1.01, "spin_orbit_coupling_included": true, "bare_ionisation_energy_eV": 6.14, "bare_electron_affinity_eV": 4.75}, "fit": "3 cells of CdSe(110) on 5 of GeS(100), with [1-10] along [001], in 79.4 Å² and 166 atoms; the film is strained by +2.0% and −1.8% in the plane and +0.2% along its normal", "values": {"valence_offset_eV": -0.82, "conduction_offset_eV": -1.12, "work_of_separation_J_per_m2": 0.28, "shortest_distance_across_A": 3.24, "interface_dipole_eV": 0.16, "alignment": "staggered (type II), with the lower conduction edge in CdSe and the higher valence edge in GeS"}, "standard_errors": {}, "definitions": {"valence_offset_eV": "The film's valence edge less the substrate's.", "conduction_offset_eV": "The film's conduction edge less the substrate's.", "work_of_separation_J_per_m2": "The energy to part the interface into two relaxed slabs, with the film still strained.", "shortest_distance_across_A": "The shortest distance between an atom of the substrate and one of the film.", "interface_dipole_eV": "How far joining raises the film's levels against the substrate's, from where a common vacuum level puts them."}, "search": ["the learned potential PET-MAD, with D3's dispersion, relaxed 32 placings, and has a work of separation of 0.29 J/m² for this one", "GeS ends, before relaxing and in one cell of its face, in GeS, GeS at 2.5 Å", "CdSe ends, before relaxing and in one cell of its face, in CdSe, CdSe at 2.2 Å"], "other_endings": [], "bonding": "shortest distance across 3.24 Å (Se–Ge, the film's atom first); contacts within 1.17 times their covalent radii and 0.7 Å of both atoms' shortest: none", "structure": {"cell_A": [[0.0, 4.409, 0.0], [-18.01, 0.0, 0.0], [0.0, 0.0, 64.0]], "symbols": "Ge S S Ge Ge S S Ge Ge S S Ge Ge S S Ge Ge S S Ge Ge S S Ge Ge S S Ge Ge S S Ge Ge S S Ge Ge S S Ge Ge S S Ge Ge S S Ge Ge S S Ge Ge S S Ge Ge S S Ge Ge S S Ge Ge S S Ge Ge S S Ge Ge S S Ge Ge S S Ge Ge S S Ge Ge S S Ge Ge S S Ge Ge S S Ge Ge S S Ge Cd Se Cd Se Cd Se Cd Se Cd Se Cd Se Cd Se Cd Se Cd Se Cd Se Cd Se Cd Se Cd Se Cd Se Cd Se Cd Se Cd Se Cd Se Cd Se Cd Se Cd Se Cd Se Cd Se Cd Se Cd Se Cd Se Cd Se Cd Se Cd Se Cd Se Cd Se Cd Se Cd Se", "substrate_atoms": 100, "positions_from_the_learned_potential_A": [[-11.71, 2.65, 7.61], [-13.51, 4.25, 7.93], [-11.7, 2.06, 9.96], [-13.5, 0.46, 10.26], [-11.71, 3.83, 12.98], [-13.51, 2.24, 13.27], [-11.71, 0.03, 15.34], [-13.51, 1.63, 15.64], [-11.71, 2.78, 18.24], [-13.51, 4.38, 18.53], [-11.71, 2.17, 20.6], [-13.51, 0.58, 20.9], [-11.71, 3.83, 23.5], [-13.51, 2.24, 23.79], [-11.71, 0.03, 25.86], [-13.51, 1.63, 26.16], [-11.7, 2.68, 28.84], [-13.51, 4.26, 29.22], [-11.7, 2.07, 31.15], [-13.48, 0.5, 31.54], [-8.11, 2.65, 7.61], [-9.9, 4.25, 7.93], [-8.1, 2.06, 9.96], [-9.9, 0.46, 10.26], [-8.1, 3.83, 12.98], [-9.91, 2.24, 13.27], [-8.1, 0.03, 15.34], [-9.91, 1.63, 15.64], [-8.1, 2.78, 18.24], [-9.91, 4.38, 18.53], [-8.1, 2.17, 20.6], [-9.91, 0.58, 20.9], [-8.1, 3.83, 23.5], [-9.91, 2.24, 23.79], [-8.1, 0.03, 25.86], [-9.91, 1.63, 26.16], [-8.11, 2.66, 28.91], [-9.9, 4.26, 29.17], [-8.1, 2.06, 31.28], [-9.92, 0.46, 31.56], [-4.5, 2.65, 7.61], [-6.3, 4.25, 7.93], [-4.5, 2.06, 9.96], [-6.3, 0.46, 10.26], [-4.5, 3.83, 12.98], [-6.3, 2.24, 13.27], [-4.5, 0.03, 15.34], [-6.3, 1.63, 15.64], [-4.5, 2.78, 18.24], [-6.3, 4.38, 18.53], [-4.5, 2.17, 20.6], [-6.3, 0.58, 20.9], [-4.5, 3.83, 23.5], [-6.3, 2.24, 23.79], [-4.5, 0.03, 25.86], [-6.3, 1.63, 26.16], [-4.5, 2.66, 28.85], [-6.31, 4.25, 29.18], [-4.5, 2.06, 31.16], [-6.29, 0.47, 31.52], [-0.9, 2.65, 7.61], [-2.7, 4.25, 7.93], [-0.9, 2.06, 9.96], [-2.7, 0.46, 10.26], [-0.9, 3.83, 12.98], [-2.7, 2.24, 13.27], [-0.9, 0.03, 15.34], [-2.7, 1.63, 15.64], [-0.9, 2.78, 18.24], [-2.7, 4.38, 18.53], [-0.9, 2.17, 20.6], [-2.7, 0.58, 20.9], [-0.9, 3.83, 23.5], [-2.7, 2.24, 23.79], [-0.9, 0.03, 25.86], [-2.7, 1.63, 26.16], [-0.9, 2.66, 28.88], [-2.7, 4.26, 29.19], [-0.9, 2.06, 31.22], [-2.7, 0.46, 31.54], [-15.31, 2.65, 7.61], [-17.11, 4.25, 7.93], [-15.31, 2.06, 9.96], [-17.11, 0.46, 10.26], [-15.31, 3.83, 12.98], [-17.11, 2.24, 13.27], [-15.31, 0.03, 15.34], [-17.11, 1.63, 15.64], [-15.31, 2.78, 18.24], [-17.11, 4.38, 18.53], [-15.31, 2.17, 20.6], [-17.11, 0.58, 20.9], [-15.31, 3.83, 23.5], [-17.11, 2.24, 23.79], [-15.31, 0.03, 25.86], [-17.11, 1.63, 26.16], [-15.31, 2.65, 28.9], [-17.1, 4.25, 29.16], [-15.29, 2.06, 31.25], [-17.11, 0.45, 31.56], [-12.35, 3.96, 55.67], [-11.18, 1.75, 56.39], [-9.81, 1.75, 54.15], [-8.33, 3.95, 54.0], [-12.79, 3.94, 51.84], [-11.3, 1.74, 51.91], [-9.82, 1.73, 49.72], [-8.34, 3.93, 49.72], [-12.82, 3.93, 47.56], [-11.35, 1.73, 47.56], [-9.82, 1.73, 45.39], [-8.34, 3.93, 45.39], [-12.82, 3.93, 43.22], [-11.35, 1.73, 43.22], [-9.82, 1.73, 41.06], [-8.34, 3.93, 41.06], [-12.81, 3.94, 38.91], [-11.33, 1.74, 38.88], [-9.82, 1.75, 36.69], [-8.33, 3.96, 36.72], [-12.45, 4.0, 34.86], [-11.15, 1.79, 34.43], [-6.34, 3.96, 55.67], [-5.18, 1.75, 56.39], [-3.81, 1.75, 54.15], [-2.33, 3.95, 54.0], [-6.78, 3.94, 51.84], [-5.3, 1.74, 51.91], [-3.82, 1.73, 49.72], [-2.34, 3.93, 49.72], [-6.82, 3.93, 47.56], [-5.34, 1.73, 47.56], [-3.82, 1.73, 45.39], [-2.34, 3.93, 45.39], [-6.82, 3.93, 43.22], [-5.34, 1.73, 43.22], [-3.82, 1.73, 41.06], [-2.34, 3.93, 41.06], [-6.83, 3.95, 38.91], [-5.36, 1.74, 38.91], [-3.84, 1.75, 36.74], [-2.37, 3.95, 36.84], [-6.41, 3.96, 34.97], [-5.14, 1.76, 34.48], [-0.34, 3.96, 55.67], [-17.18, 1.75, 56.39], [-15.81, 1.75, 54.15], [-14.34, 3.95, 54.0], [-0.78, 3.94, 51.84], [-17.31, 1.74, 51.91], [-15.82, 1.73, 49.72], [-14.35, 3.93, 49.72], [-0.81, 3.93, 47.56], [-17.35, 1.73, 47.56], [-15.82, 1.73, 45.39], [-14.35, 3.93, 45.39], [-0.81, 3.93, 43.22], [-17.35, 1.73, 43.22], [-15.82, 1.73, 41.06], [-14.35, 3.93, 41.06], [-0.76, 3.94, 38.96], [-17.29, 1.74, 38.85], [-15.79, 1.75, 36.65], [-14.31, 3.95, 36.7], [-0.48, 3.98, 35.08], [-17.27, 1.78, 34.48]], "relaxed_positions_A": [[-11.71, 2.65, 7.61], [-13.51, 4.25, 7.93], [-11.7, 2.06, 9.96], [-13.5, 0.46, 10.26], [-11.71, 3.83, 12.98], [-13.51, 2.24, 13.27], [-11.71, 0.03, 15.34], [-13.51, 1.63, 15.64], [-11.71, 2.78, 18.24], [-13.51, 4.38, 18.53], [-11.71, 2.17, 20.6], [-13.51, 0.58, 20.9], [-11.71, 3.83, 23.5], [-13.51, 2.24, 23.79], [-11.71, 0.03, 25.86], [-13.51, 1.63, 26.16], [-11.71, 2.68, 28.81], [-13.51, 4.26, 29.21], [-11.7, 2.06, 31.14], [-13.48, 0.5, 31.53], [-8.11, 2.65, 7.61], [-9.9, 4.25, 7.93], [-8.1, 2.06, 9.96], [-9.9, 0.46, 10.26], [-8.1, 3.83, 12.98], [-9.91, 2.24, 13.27], [-8.1, 0.03, 15.34], [-9.91, 1.63, 15.64], [-8.1, 2.78, 18.24], [-9.91, 4.38, 18.53], [-8.1, 2.17, 20.6], [-9.91, 0.58, 20.9], [-8.1, 3.83, 23.5], [-9.91, 2.24, 23.79], [-8.1, 0.03, 25.86], [-9.91, 1.63, 26.16], [-8.11, 2.66, 28.89], [-9.9, 4.26, 29.16], [-8.11, 2.05, 31.26], [-9.92, 0.46, 31.52], [-4.5, 2.65, 7.61], [-6.3, 4.25, 7.93], [-4.5, 2.06, 9.96], [-6.3, 0.46, 10.26], [-4.5, 3.83, 12.98], [-6.3, 2.24, 13.27], [-4.5, 0.03, 15.34], [-6.3, 1.63, 15.64], [-4.5, 2.78, 18.24], [-6.3, 4.38, 18.53], [-4.5, 2.17, 20.6], [-6.3, 0.58, 20.9], [-4.5, 3.83, 23.5], [-6.3, 2.24, 23.79], [-4.5, 0.03, 25.86], [-6.3, 1.63, 26.16], [-4.5, 2.68, 28.81], [-6.31, 4.26, 29.16], [-4.51, 2.06, 31.15], [-6.3, 0.47, 31.49], [-0.9, 2.65, 7.61], [-2.7, 4.25, 7.93], [-0.9, 2.06, 9.96], [-2.7, 0.46, 10.26], [-0.9, 3.83, 12.98], [-2.7, 2.24, 13.27], [-0.9, 0.03, 15.34], [-2.7, 1.63, 15.64], [-0.9, 2.78, 18.24], [-2.7, 4.38, 18.53], [-0.9, 2.17, 20.6], [-2.7, 0.58, 20.9], [-0.9, 3.83, 23.5], [-2.7, 2.24, 23.79], [-0.9, 0.03, 25.86], [-2.7, 1.63, 26.16], [-0.89, 2.67, 28.86], [-2.7, 4.26, 29.19], [-0.9, 2.06, 31.21], [-2.71, 0.48, 31.52], [-15.31, 2.65, 7.61], [-17.11, 4.25, 7.93], [-15.31, 2.06, 9.96], [-17.11, 0.46, 10.26], [-15.31, 3.83, 12.98], [-17.11, 2.24, 13.27], [-15.31, 0.03, 15.34], [-17.11, 1.63, 15.64], [-15.31, 2.78, 18.24], [-17.11, 4.38, 18.53], [-15.31, 2.17, 20.6], [-17.11, 0.58, 20.9], [-15.31, 3.83, 23.5], [-17.11, 2.24, 23.79], [-15.31, 0.03, 25.86], [-17.11, 1.63, 26.16], [-15.31, 2.66, 28.88], [-17.1, 4.26, 29.15], [-15.3, 2.05, 31.24], [-17.11, 0.45, 31.51], [-12.34, 3.98, 55.67], [-11.17, 1.77, 56.38], [-9.8, 1.77, 54.15], [-8.32, 3.97, 53.99], [-12.78, 3.96, 51.83], [-11.3, 1.76, 51.91], [-9.81, 1.75, 49.71], [-8.34, 3.95, 49.71], [-12.81, 3.95, 47.55], [-11.34, 1.75, 47.55], [-9.81, 1.75, 45.38], [-8.34, 3.95, 45.38], [-12.81, 3.95, 43.22], [-11.34, 1.75, 43.22], [-9.81, 1.75, 41.05], [-8.34, 3.95, 41.05], [-12.81, 3.95, 38.88], [-11.33, 1.75, 38.88], [-9.83, 1.76, 36.67], [-8.33, 3.97, 36.71], [-12.46, 4.02, 34.8], [-11.15, 1.81, 34.42], [-6.34, 3.98, 55.67], [-5.17, 1.77, 56.38], [-3.8, 1.77, 54.15], [-2.32, 3.97, 53.99], [-6.77, 3.96, 51.83], [-5.29, 1.76, 51.91], [-3.81, 1.75, 49.71], [-2.33, 3.95, 49.71], [-6.81, 3.95, 47.55], [-5.33, 1.75, 47.55], [-3.81, 1.75, 45.38], [-2.33, 3.95, 45.38], [-6.81, 3.95, 43.22], [-5.33, 1.75, 43.22], [-3.81, 1.75, 41.05], [-2.33, 3.95, 41.05], [-6.83, 3.96, 38.89], [-5.35, 1.75, 38.91], [-3.83, 1.76, 36.74], [-2.36, 3.97, 36.83], [-6.4, 3.98, 34.94], [-5.13, 1.78, 34.47], [-0.33, 3.98, 55.67], [-17.18, 1.77, 56.38], [-15.81, 1.77, 54.15], [-14.33, 3.97, 53.99], [-0.77, 3.96, 51.83], [-17.3, 1.76, 51.91], [-15.82, 1.75, 49.71], [-14.34, 3.95, 49.71], [-0.81, 3.95, 47.55], [-17.34, 1.75, 47.55], [-15.82, 1.75, 45.38], [-14.34, 3.95, 45.38], [-0.81, 3.95, 43.22], [-17.34, 1.75, 43.22], [-15.82, 1.75, 41.05], [-14.34, 3.95, 41.05], [-0.75, 3.95, 38.94], [-17.29, 1.75, 38.86], [-15.79, 1.76, 36.63], [-14.31, 3.97, 36.68], [-0.48, 3.99, 35.04], [-17.27, 1.79, 34.45]], "largest_force_eV_per_A": 0.036}, "run_times": ["structure search with the learned potential PET-MAD and D3 (166 atoms): 383 s on 16 vCPUs (AMD EPYC).", "r²SCAN+rVV10 potentials and edges of a bulk crystal in our DFT code, 2 runs (2 to 8 atoms): 6 s each on 16 vCPUs (Intel Xeon).", "HSE06 band edges of a bulk crystal in our DFT code, 2 runs (2 to 8 atoms): 6 to 11 s each on 16 vCPUs (AMD EPYC, Intel Xeon).", "r²SCAN+rVV10 relaxation of a slab in our DFT code, 3 runs (66 to 166 atoms): 68 to 793 s each on 16 vCPUs (AMD EPYC).", "r²SCAN+rVV10 single point of a slab in our DFT code (166 atoms): 214 s on 60 vCPUs (Intel Xeon).", "r²SCAN+rVV10 single point of a slab in our DFT code, 2 runs (66 to 100 atoms): 90 to 168 s each on 16 vCPUs (AMD EPYC, Intel Xeon)."]}